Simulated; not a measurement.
{"film": "amorphous In–Ga–Zn oxide (In:Ga:Zn = 4:1:1)", "defect": "one H in an oxygen vacancy", "series": "Single H atoms in oxygen vacancies in amorphous In–Ga–Zn oxide (In:Ga:Zn = 4:1:1), from site to site", "method": "Plane-wave PAW DFT in our DFT code, at the one k-point (¼, ¼, ¼) and at the film's own fixed lattice. r²SCAN found the structures, with the middle of a smooth cutoff at 330 eV in the searches and then at 540 eV. HSE06, DD-PBE0 and HISS are single points at those structures, at 510 eV. DD-PBE0 has 1/ε∞ = 0.257 of exact exchange, by the film's calculated ε∞, and HISS is a double range-separated hybrid. An even number of electrons was relaxed without spin, and then tested for a lower magnetic state in r²SCAN, but in the hybrids only at saddles with a narrow gap. \"HSE06, relaxed\" is no single point, but has each structure converged again in HSE06. At each charge DFT relaxed starting structures about the site, and for a full shell that stayed there a learned potential proposed more. The lowest form at the site was taken, which needn't be the lowest in the cell. Where hops were searched, it then settled, step by step, into any lower minimum that it reaches with its electrons kept, either over less than 0.2 eV or, if that minimum is no hop away, by a way no higher than its lowest hop. Values are for the settled form unless they say otherwise. Only forms with the H on metal were searched, and a hydroxyl beside trapped electrons may lie lower. Further electrons count as the defect's if a metal within 4.2 Å of the H has a good share of them, so their trap may be a new bond beside it. Some starts at −1 moved metals or an O by 1 to 3 Å to make room for one, and how fast such a form arises is unknown. The learned potential followed up only the first round of those starts, and only where that gave a new or lower form. A hop moves an O or H by over 1.5 Å to another site, or changes what an H is bonded to. It keeps any trapped electrons at every minimum and saddle on its way, and in r²SCAN has a barrier back of at least 0.15 eV. Its barrier is r²SCAN's highest saddle over the start, with no zero-point energy or correction for images. Where it has several, those within 0.1 eV of that one were tested too, and some lower ones, as where its prefactor is large. Its rate adds the waiting time over any of them that lengthens the wait by a quarter or more in some method. An untested one may still be the slowest. A rate is along that one way, and counts no time in any minimum but the start. A hop's end may fall further. A single hop may be undone, so these aren't the activation energies of diffusion. Climbing-image nudged elastic bands (NEBs) ran towards the likeliest neighbouring minima. A saddle was sought at each hump, and any that converged was relaxed down both sides, until saddles, or NEBs with no hump, joined the two ends, or a few rounds had run. The lowest hops found are given, with each sort of end in turn. Rates are from harmonic transition-state theory with quantum modes and no thermal expansion, times Skodje and Truhlar's tunnelling factor for a parabolic barrier. A prefactor is one saddle's rate divided by exp(−barrier/kT), so it includes the zero-point energy, which the barrier leaves out. Every method's rate has r²SCAN's prefactor, in which any other mode within 15 cm⁻¹ of zero counts as 15. The modes are the whole cell's, at the lower cutoff. Structures and charges are r²SCAN's. In, Ga and Zn count as bonded to O within 2.65, 2.35 and 2.5 Å, and to H within 2.45, 2.2 and 2.25. A bond to O is broken or made if it passes that by 0.15 Å on both sides. Coordinates are in Å from the O, the vacant site, the H or the middle of two H.", "film's_making": "The film is modelled by 7 cubic, periodic and stoichiometric cells of 174 atoms, with no surface and no hydrogen of their own. A learned potential cooled each from a melt, at 10 K/ps from 1,900 to 700 K, at no pressure. 1 more of this film's cells was dropped for beginning to crystallise. r²SCAN relaxed the cells to zero pressure, though a cube keeps a shear stress of about 1 GPa, and aged them: it put a vacancy (neutral, and +2) or a proton at each O, or a hydride beside each metal atom, relaxed, undid that and relaxed again, and kept any form that was over 0.04 eV lower with no O–O or metal–metal bond. A wider search can still find lower ones. A sputtered or ALD film isn't made so, and its structure may differ.", "known_errors": "At 34 sites r²SCAN's search was repeated with twice the effort and another seed. Of their 50 lowest barriers, 37 stayed within 0.05 eV. The rest moved by a median of 24%, and three several-fold, mostly as the defect began in another form. At the full cutoff and with opposite finite differences, 12 hops' r²SCAN prefactors moved by 0.08 of a decade (root mean square; 20%), but the harmonic approximation itself wasn't tested. Converged again in cells eight times as large, in r²SCAN at the lower cutoff, 61 barriers moved by 0.10 eV (root mean square; 12% of their mean), and most where the defect rearranges the film widely. Nine more had saddles whose filled level lay over r²SCAN's conduction edge or within 0.3 eV of it, and at least four of those ionised. Even with their electrons kept at the defect, the nine fell by 25% on average (17% in HSE06 at those structures), and two by over 75%. At the same structures, 31 r²SCAN barriers differed in VASP by 0.05 eV (root mean square; 6%). Against the RPA at the same structures, 36 barriers of defects with H were on average 12% lower in r²SCAN, and 7 to 8% in HSE06 and DD-PBE0, while HISS's scattered by 12%. For 24 of bare vacancies, the root mean square difference was 5% in HSE06 and DD-PBE0, 10% in r²SCAN and 14% in HISS.", "lab_check": "We found no measured barrier or rate that is known to be this defect's, so these values are unchecked. Models of films' anneals and transistors' drift that were built on like calculations have missed their tests against measurements.", "cell": {"atoms": "In48 Ga12 Zn12 O102", "side_Å": 13.17, "film's_density_g/cm³": 6.37}, "site": "cell 5, site 151 (In2Ga), an O that was chosen at random, apart from its cell's others", "charges": [{"charge": "+1", "start": {"vacant_O_site_in_the_perfect_film": {"its_metals_(and_how_many_O_each_has)": "Ga at 1.82 Å (4 O), In at 2.11 Å (5 O), In at 2.17 Å (6 O)", "Bader_charge_e": -1.31, "electron's_potential_energy_over_the_mean_at_O_eV": 0.29}, "hydrogen_is": "H on metal", "hydrogen": [{"nearest_O_Å": 2.499, "its_metals": "Ga at 1.59 Å (3 O), In at 2.40 Å (5 O)", "Bader_charge_e": -0.46}]}, "search": "36 relaxations at neighbouring places, 23 NEBs and 32 saddles", "ionising": "It can give electrons to the conduction band, as it becomes a hydroxyl. In r²SCAN the lowest such way found has its top 1.22 eV over the start. That is only an upper bound, and has no rate, since the band lies well over its true edge at this k-point.", "hops": [{"hop": "from H on metal to a hydroxyl", "saddles_on_the_way": 1, "H_moves_Å": [1.83], "film's_change": {"furthest_move": "Ga by 0.28 Å"}, "saddle": {"its_unstable_mode_moves_most": "H", "hydrogen": [{"nearest_O_Å": 1.41, "next_O_Å": 2.55, "between_those_O_Å": 3.14, "nearest_O's_metals": "In at 2.20 Å (6 O), In at 2.21 Å (6 O), In at 2.24 Å (6 O)", "its_metals": "Ga at 1.88 Å (3 O)", "Bader_charge_e": 0.02}], "atoms_within_3.5_Å_of_the_moving_H_xyz": "H 0.00 0.00 0.00; O 0.67 0.70 -1.03; Ga -1.67 -0.70 0.54; In 0.65 0.80 2.24; O -2.37 0.89 -0.29; In -1.20 1.00 -2.21; O -0.33 2.42 1.19; In 1.54 -1.07 -2.03; In 1.03 2.79 -0.45; O 1.83 -2.37 -0.39; O 1.51 -1.15 2.42; O -0.60 -1.02 -2.86; O 2.31 1.78 1.23; O -2.32 -2.10 -0.51; O -2.61 -0.74 2.17; In 1.06 -2.94 1.55", "imaginary_wavenumber_cm⁻¹": 1370}, "end": {"hydrogen_is": "a hydroxyl", "hydrogen": [{"nearest_O_Å": 0.985, "next_O_Å": 2.69, "between_those_O_Å": 3.09, "nearest_O's_metals": "In at 2.25 Å (6 O), In at 2.30 Å (6 O), In at 2.32 Å (6 O)", "Bader_charge_e": 0.51}], "trapped_electrons": {"of_the_highest_filled_level": "Ga with 3 O has 23% (and gains 0.78 e), In with 5 O has 8% (and gains 0.25 e)", "closest_of_those_metals": "Ga–In at 3.11 Å, against 3.46 in the perfect film"}}, "end_over_the_start_eV": {"r²SCAN": 0.53, "HSE06": 0.53, "DD-PBE0": 0.56, "HISS": 0.84, "HSE06, relaxed": 0.51}, "barrier_eV": {"r²SCAN": 1.2, "HSE06": 1.29, "DD-PBE0": 1.32, "HISS": 1.61, "HSE06, relaxed": 1.3}, "barrier's_range_across_methods": {"eV": 0.41, "percent_of_their_mean": 30}, "zero-point_change_eV": -0.09, "rates": {"100 °C": {"prefactor_THz": 410.0, "log10_of_the_rate_per_second": {"r²SCAN": -1.6, "HSE06": -2.8, "DD-PBE0": -3.2, "HISS": -7.1, "HSE06, relaxed": -2.9}, "range_in_decades": 5.5, "H's_rate_over_D's": 5.1}, "250 °C": {"prefactor_THz": 92.0, "log10_of_the_rate_per_second": {"r²SCAN": 2.4, "HSE06": 1.5, "DD-PBE0": 1.3, "HISS": -1.5, "HSE06, relaxed": 1.4}, "range_in_decades": 3.9, "H's_rate_over_D's": 2.4}, "400 °C": {"prefactor_THz": 54.0, "log10_of_the_rate_per_second": {"r²SCAN": 4.8, "HSE06": 4.1, "DD-PBE0": 3.9, "HISS": 1.7, "HSE06, relaxed": 4.0}, "range_in_decades": 3.1, "H's_rate_over_D's": 1.9}}}, {"hop": "H moves among the metals", "saddles_on_the_way": 1, "H_moves_Å": [3.93], "film's_change": {"furthest_move": "Ga by 0.91 Å", "move_over_0.5_Å": "1 Ga and 1 O", "bonds_made": "1 In–O and 1 Ga–O"}, "saddle": {"its_unstable_mode_moves_most": "H", "hydrogen": [{"nearest_O_Å": 2.465, "its_metals": "In at 1.88 Å (5 O), In at 2.36 Å (5 O)", "Bader_charge_e": -0.42}], "atoms_within_3.5_Å_of_the_moving_H_xyz": "H 0.00 0.00 0.00; In 1.25 -0.86 -1.10; In -1.56 -1.61 0.73; O -0.58 -2.17 -1.02; O 2.31 1.01 -0.64; O -2.22 1.26 -0.53; O 0.03 -1.93 2.15; O -0.35 2.95 0.87; O 2.20 -2.18 0.43; In 1.25 2.87 -0.49; Ga 3.06 1.17 1.03; Ga -2.33 1.06 -2.33", "imaginary_wavenumber_cm⁻¹": 94}, "end": {"hydrogen_is": "H on metal", "hydrogen": [{"nearest_O_Å": 2.47, "its_metals": "In at 1.80 Å (4 O), Zn at 1.89 Å (4 O)", "Bader_charge_e": -0.37}]}, "end_over_the_start_eV": {"r²SCAN": 0.67, "HSE06": 0.67, "DD-PBE0": 0.67, "HISS": 0.76, "HSE06, relaxed": 0.66}, "barrier_eV": {"r²SCAN": 1.26, "HSE06": 1.35, "DD-PBE0": 1.36, "HISS": 1.59, "HSE06, relaxed": 1.36}, "barrier's_range_across_methods": {"eV": 0.33, "percent_of_their_mean": 24}, "zero-point_change_eV": -0.08, "rates": {"100 °C": {"prefactor_THz": 37.0, "log10_of_the_rate_per_second": {"r²SCAN": -3.4, "HSE06": -4.7, "DD-PBE0": -4.8, "HISS": -7.9, "HSE06, relaxed": -4.8}, "range_in_decades": 4.5, "H's_rate_over_D's": 1.4}, "250 °C": {"prefactor_THz": 23.0, "log10_of_the_rate_per_second": {"r²SCAN": 1.3, "HSE06": 0.4, "DD-PBE0": 0.2, "HISS": -1.9, "HSE06, relaxed": 0.3}, "range_in_decades": 3.2, "H's_rate_over_D's": 1.3}, "400 °C": {"prefactor_THz": 19.0, "log10_of_the_rate_per_second": {"r²SCAN": 3.9, "HSE06": 3.2, "DD-PBE0": 3.1, "HISS": 1.4, "HSE06, relaxed": 3.1}, "range_in_decades": 2.5, "H's_rate_over_D's": 1.2}}}, {"hop": "from H on metal to a hydroxyl", "saddles_on_the_way": 1, "H_moves_Å": [2.24], "film's_change": {"furthest_move": "O by 0.92 Å", "move_over_0.5_Å": "1 O", "bonds_broken": "2 In–O and 1 Zn–O"}, "saddle": {"its_unstable_mode_moves_most": "H", "hydrogen": [{"nearest_O_Å": 1.359, "next_O_Å": 2.73, "between_those_O_Å": 3.59, "nearest_O's_metals": "In at 2.13 Å (6 O), In at 2.19 Å (5 O), In at 2.34 Å (5 O)", "its_metals": "Ga at 1.83 Å (3 O), In at 2.36 Å (5 O)", "Bader_charge_e": 0.06}], "atoms_within_3.5_Å_of_the_moving_H_xyz": "H 0.00 0.00 0.00; O 1.03 -0.75 -0.47; Ga -1.68 0.59 0.42; In 0.96 -1.44 1.60; In 1.55 0.48 -2.13; O -2.56 -0.73 -0.63; O 1.63 0.35 2.32; O -0.59 0.46 -2.94; O -0.93 -2.34 1.72; O 1.03 2.47 -1.55; O -2.18 2.29 -0.35; Zn -1.82 -0.99 -2.49; In 0.77 2.31 2.20; O -2.68 0.71 2.03", "imaginary_wavenumber_cm⁻¹": 1336}, "end": {"hydrogen_is": "a hydroxyl", "hydrogen": [{"nearest_O_Å": 0.985, "next_O_Å": 1.95, "between_those_O_Å": 2.9, "nearest_O's_metals": "In at 2.19 Å (6 O), In at 2.30 Å (5 O), In at 2.31 Å (5 O)", "Bader_charge_e": 0.6}], "trapped_electrons": {"of_the_highest_filled_level": "Ga with 3 O has 25% (and gains 0.73 e), In with 5 O has 12% (and gains 0.33 e)", "closest_of_those_metals": "Ga–In at 2.90 Å, against 3.46 in the perfect film"}}, "end_over_the_start_eV": {"r²SCAN": 0.54, "HSE06": 0.46, "DD-PBE0": 0.48, "HISS": 0.65, "HSE06, relaxed": 0.45}, "barrier_eV": {"r²SCAN": 1.27, "HSE06": 1.3, "DD-PBE0": 1.32, "HISS": 1.5, "HSE06, relaxed": 1.3}, "barrier's_range_across_methods": {"eV": 0.24, "percent_of_their_mean": 18}, "zero-point_change_eV": -0.06, "rates": {"100 °C": {"prefactor_THz": 92.0, "log10_of_the_rate_per_second": {"r²SCAN": -3.2, "HSE06": -3.5, "DD-PBE0": -3.9, "HISS": -6.4, "HSE06, relaxed": -3.6}, "range_in_decades": 3.2, "H's_rate_over_D's": 4.8}, "250 °C": {"prefactor_THz": 24.0, "log10_of_the_rate_per_second": {"r²SCAN": 1.2, "HSE06": 0.9, "DD-PBE0": 0.7, "HISS": -1.1, "HSE06, relaxed": 0.9}, "range_in_decades": 2.3, "H's_rate_over_D's": 2.4}, "400 °C": {"prefactor_THz": 15.0, "log10_of_the_rate_per_second": {"r²SCAN": 3.7, "HSE06": 3.5, "DD-PBE0": 3.3, "HISS": 1.9, "HSE06, relaxed": 3.5}, "range_in_decades": 1.8, "H's_rate_over_D's": 1.9}}}]}], "note_on_the_runs": "A run of rough relaxations has up to four, with the time of all and the steps of the longest.", "run_times": ["rough r²SCAN relaxations of a search, in our DFT code, 9 runs (174 atoms): 300 to 803 s each on 8 vCPUs (AMD EPYC).", "rough r²SCAN bands, with their saddles and descents, in our DFT code, 23 runs (174 atoms): 134 to 1,971 s each on 8 vCPUs (AMD EPYC).", "r²SCAN saddle search and single point, in our DFT code, 4 runs (174 atoms): 291 to 391 s each on 8 vCPUs (AMD EPYC).", "single points in HSE06, DD-PBE0, HISS, with the search for lower states, in our DFT code, 6 runs (174 atoms): 40 to 119 s each on one H200.", "HSE06 saddle search and single point, in our DFT code, 3 runs (174 atoms): 32 to 40 s each on one H200.", "r²SCAN relaxation and single point, in our DFT code, 3 runs (174 atoms): 276 to 369 s each on 8 vCPUs (AMD EPYC, Intel Xeon).", "HSE06 relaxation and single point, in our DFT code, 3 runs (174 atoms): 24 to 32 s each on one H200.", "the whole cell's rough r²SCAN force constants, by finite differences, in our DFT code, 4 runs (174 atoms): 212 to 221 s each on one H200."]}